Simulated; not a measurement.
{"film": "amorphous InGaZnO₄ of low density (5.53 g/cm³)", "defect": "two H in an oxygen vacancy", "series": "Pairs of H in oxygen vacancies in amorphous InGaZnO₄ of low density (5.53 g/cm³), from site to site", "method": "Plane-wave PAW DFT in our DFT code, at the one k-point (¼, ¼, ¼) and at the film's own fixed lattice. r²SCAN found the structures, with the middle of a smooth cutoff at 330 eV in the searches and then at 540 eV. HSE06, DD-PBE0 and HISS are single points at those structures, at 510 eV. DD-PBE0 has 1/ε∞ = 0.292 of exact exchange, by the film's calculated ε∞, and HISS is a double range-separated hybrid. An even number of electrons was relaxed without spin, and then tested for a lower magnetic state in r²SCAN, but in the hybrids only at saddles with a narrow gap. \"HSE06, relaxed\" is no single point, but has each structure converged again in HSE06. At each charge DFT relaxed starting structures about the site, and for a full shell that stayed there a learned potential proposed more. The lowest form at the site was taken, which needn't be the lowest in the cell. Where hops were searched, it then settled, step by step, into any lower minimum that it reaches with its electrons kept, either over less than 0.2 eV or, if that minimum is no hop away, by a way no higher than its lowest hop. Values are for the settled form unless they say otherwise. At charge 0 only forms with both H on metals were searched, and others may lie lower. At +2, which was searched less widely, the pair is H₂, or one H on metal with a hydroxyl near it. A hop moves an O or H by over 1.5 Å to another site, or changes what an H is bonded to. It keeps any trapped electrons at every minimum and saddle on its way, and in r²SCAN has a barrier back of at least 0.15 eV. Its barrier is r²SCAN's highest saddle over the start, with no zero-point energy or correction for images. Where it has several, those within 0.1 eV of that one were tested too, and some lower ones, as where its prefactor is large. Its rate adds the waiting time over any of them that lengthens the wait by a quarter or more in some method. An untested one may still be the slowest. A rate is along that one way, and counts no time in any minimum but the start. A hop's end may fall further. A single hop may be undone, so these aren't the activation energies of diffusion. Climbing-image nudged elastic bands (NEBs) ran towards the likeliest neighbouring minima. A saddle was sought at each hump, and any that converged was relaxed down both sides, until saddles, or NEBs with no hump, joined the two ends, or a few rounds had run. The lowest hops found are given, with each sort of end in turn. Rates are from harmonic transition-state theory with quantum modes and no thermal expansion, times Skodje and Truhlar's tunnelling factor for a parabolic barrier. A prefactor is one saddle's rate divided by exp(−barrier/kT), so it includes the zero-point energy, which the barrier leaves out. Every method's rate has r²SCAN's prefactor, in which any other mode within 15 cm⁻¹ of zero counts as 15. The modes are the whole cell's, at the lower cutoff. Structures and charges are r²SCAN's. In, Ga and Zn count as bonded to O within 2.65, 2.35 and 2.5 Å, and to H within 2.45, 2.2 and 2.25. A bond to O is broken or made if it passes that by 0.15 Å on both sides. Coordinates are in Å from the O, the vacant site, the H or the middle of two H.", "film's_making": "The film is modelled by 8 cubic, periodic and stoichiometric cells of 168 atoms, with no surface and no hydrogen of their own. A learned potential cooled each from a melt, at 10 K/ps from 1,900 to 700 K, in a swollen box that it then released, which left it less dense, with wider voids. r²SCAN relaxed the cells to zero pressure, though a cube keeps a shear stress of about 1 GPa, and aged them: it put a vacancy (neutral, and +2) or a proton at each O, or a hydride beside each metal atom, relaxed, undid that and relaxed again, and kept any form that was over 0.04 eV lower with no O–O or metal–metal bond. A wider search can still find lower ones. A sputtered or ALD film isn't made so, and its structure may differ.", "known_errors": "At 34 sites r²SCAN's search was repeated with twice the effort and another seed. Of their 50 lowest barriers, 37 stayed within 0.05 eV. The rest moved by a median of 24%, and three several-fold, mostly as the defect began in another form. At the full cutoff and with opposite finite differences, 12 hops' r²SCAN prefactors moved by 0.08 of a decade (root mean square; 20%), but the harmonic approximation itself wasn't tested. Converged again in cells eight times as large, in r²SCAN at the lower cutoff, 61 barriers moved by 0.10 eV (root mean square; 12% of their mean), and most where the defect rearranges the film widely. Nine more had saddles whose filled level lay over r²SCAN's conduction edge or within 0.3 eV of it, and at least four of those ionised. Even with their electrons kept at the defect, the nine fell by 25% on average (17% in HSE06 at those structures), and two by over 75%. At the same structures, 31 r²SCAN barriers differed in VASP by 0.05 eV (root mean square; 6%). Against the RPA at the same structures, 36 barriers of defects with H were on average 12% lower in r²SCAN, and 7 to 8% in HSE06 and DD-PBE0, while HISS's scattered by 12%. For 24 of bare vacancies, the root mean square difference was 5% in HSE06 and DD-PBE0, 10% in r²SCAN and 14% in HISS.", "lab_check": "We found no measured barrier or rate that is known to be this defect's, so these values are unchecked. Models of films' anneals and transistors' drift that were built on like calculations have missed their tests against measurements.", "cell": {"atoms": "In24 Ga24 Zn24 O96", "side_Å": 13.16, "film's_density_g/cm³": 5.53}, "site": "cell 4, site 130 (In2GaZn), an O that was chosen at random, apart from its cell's others", "charges": [{"charge": "0", "start": {"vacant_O_site_in_the_perfect_film": {"its_metals_(and_how_many_O_each_has)": "Ga at 1.86 Å (4 O), Zn at 1.94 Å (4 O), In at 2.32 Å (6 O), In at 2.40 Å (6 O)", "Bader_charge_e": -1.31, "electron's_potential_energy_over_the_mean_at_O_eV": -0.0}, "hydrogen_is": "two H on metals", "hydrogen": [{"nearest_O_Å": 2.486, "its_metals": "Ga at 1.63 Å (4 O), In at 2.15 Å (5 O)", "other_H_Å": 2.325, "Bader_charge_e": -0.48}, {"nearest_O_Å": 2.667, "its_metals": "Ga at 1.63 Å (3 O), Zn at 1.78 Å (3 O)", "other_H_Å": 2.325, "Bader_charge_e": -0.46}]}, "search": "31 relaxations at neighbouring places, 21 NEBs and 25 saddles", "ionising": "It can give electrons to the conduction band, as it becomes one H on metal and a hydroxyl. In r²SCAN the lowest such way found has its top 1.12 eV over the start. That is only an upper bound, and has no rate, since the band lies well over its true edge at this k-point.", "hops": [{"hop": "H moves among the metals", "saddles_on_the_way": 1, "H_moves_Å": [1.92, 1.91], "film's_change": {"furthest_move": "O by 1.09 Å", "move_over_0.5_Å": "1 O", "bonds_broken": "1 In–O and 1 Zn–O"}, "saddle": {"its_unstable_mode_moves_most": "H", "hydrogen": [{"nearest_O_Å": 2.488, "its_metals": "Ga at 1.67 Å (3 O), In at 1.91 Å (5 O)", "other_H_Å": 2.212, "Bader_charge_e": -0.47}, {"nearest_O_Å": 2.558, "its_metals": "Zn at 1.60 Å (3 O)", "other_H_Å": 2.212, "Bader_charge_e": -0.45}], "atoms_within_3.5_Å_of_the_moving_H_xyz": "H 0.00 0.00 0.00; Zn 1.38 -0.74 -0.35; Ga 0.38 2.16 0.25; H 1.53 1.23 1.03; O -0.89 2.13 -1.10; O 0.80 -2.00 -1.73; O -2.29 0.97 1.45; O -1.92 -2.34 0.76; O 0.45 -0.72 3.01; O 3.15 0.17 -0.73; O 2.43 -1.90 1.02; In -0.83 -2.98 -1.05; In -2.83 1.67 -0.49; In -0.83 1.12 3.04; O 0.68 0.51 -3.24; O -0.16 2.84 1.89; Ga -0.53 1.83 -2.88", "imaginary_wavenumber_cm⁻¹": 152}, "end": {"hydrogen_is": "two H on metals", "hydrogen": [{"nearest_O_Å": 2.568, "its_metals": "Ga at 1.62 Å (3 O), Zn at 2.18 Å (3 O), In at 2.29 Å (5 O)", "other_H_Å": 2.47, "Bader_charge_e": -0.47}, {"nearest_O_Å": 2.498, "its_metals": "Zn at 1.66 Å (3 O), In at 2.04 Å (5 O)", "other_H_Å": 2.47, "Bader_charge_e": -0.42}]}, "end_over_the_start_eV": {"r²SCAN": 0.28, "HSE06": 0.35, "DD-PBE0": 0.37, "HISS": 0.47, "HSE06, relaxed": 0.34}, "barrier_eV": {"r²SCAN": 0.53, "HSE06": 0.52, "DD-PBE0": 0.52, "HISS": 0.54, "HSE06, relaxed": 0.53}, "barrier's_range_across_methods": {"eV": 0.02, "percent_of_their_mean": 4}, "zero-point_change_eV": 0.0, "rates": {"100 °C": {"prefactor_THz": 2.1, "log10_of_the_rate_per_second": {"r²SCAN": 5.1, "HSE06": 5.3, "DD-PBE0": 5.3, "HISS": 5.0, "HSE06, relaxed": 5.2}, "range_in_decades": 0.3, "H's_rate_over_D's": 1.2}, "250 °C": {"prefactor_THz": 2.1, "log10_of_the_rate_per_second": {"r²SCAN": 7.2, "HSE06": 7.3, "DD-PBE0": 7.3, "HISS": 7.1, "HSE06, relaxed": 7.2}, "range_in_decades": 0.2, "H's_rate_over_D's": 1.1}, "400 °C": {"prefactor_THz": 2.1, "log10_of_the_rate_per_second": {"r²SCAN": 8.3, "HSE06": 8.4, "DD-PBE0": 8.4, "HISS": 8.3, "HSE06, relaxed": 8.4}, "range_in_decades": 0.2, "H's_rate_over_D's": 1.1}}}, {"hop": "from two H on metals to H₂", "saddles_on_the_way": 1, "H_moves_Å": [0.96, 1.82], "film's_change": {"furthest_move": "Zn by 0.47 Å", "bonds_broken": "1 In–O"}, "saddle": {"its_unstable_mode_moves_most": "H", "hydrogen": [{"nearest_O_Å": 2.453, "its_metals": "Ga at 1.75 Å (4 O), In at 2.42 Å (5 O)", "other_H_Å": 1.038, "Bader_charge_e": -0.34}, {"nearest_O_Å": 2.587, "its_metals": "Zn at 1.90 Å (3 O), Ga at 1.96 Å (3 O), In at 2.40 Å (5 O)", "other_H_Å": 1.038, "Bader_charge_e": -0.14}], "atoms_within_3.5_Å_of_the_moving_H_xyz": "H 0.00 0.00 0.00; H 0.70 -0.27 0.72; Zn -0.02 -1.16 -1.50; Ga -1.08 1.33 -0.93; In 1.84 1.42 -0.59; Ga 0.63 -1.78 1.59; O 1.79 -0.35 -1.83; O -1.13 -1.41 1.88; O 0.92 -2.55 -0.25; O -1.56 2.11 0.73; O 1.52 1.96 1.45; O 0.31 2.53 -1.50; In -2.30 0.45 1.93; Zn -0.12 2.62 2.17; O 3.39 0.29 0.53", "imaginary_wavenumber_cm⁻¹": 812}, "end": {"hydrogen_is": "H₂", "hydrogen": [{"nearest_O_Å": 2.03, "other_H_Å": 0.753, "Bader_charge_e": 0.01}, {"nearest_O_Å": 2.3, "its_metals": "Ga at 2.16 Å (4 O)", "other_H_Å": 0.753, "Bader_charge_e": -0.09}], "trapped_electrons": {"of_the_highest_filled_level": "Ga with 3 O has 22% (and gains 0.74 e), Zn with 3 O has 19% (and gains 0.40 e)", "closest_of_those_metals": "Ga–Zn at 2.51 Å, against 3.39 in the perfect film"}}, "end_over_the_start_eV": {"r²SCAN": 0.65, "HSE06": 0.66, "DD-PBE0": 0.69, "HISS": 0.79, "HSE06, relaxed": 0.66}, "barrier_eV": {"r²SCAN": 1.16, "HSE06": 1.24, "DD-PBE0": 1.3, "HISS": 1.45, "HSE06, relaxed": 1.21}, "barrier's_range_across_methods": {"eV": 0.29, "percent_of_their_mean": 23}, "zero-point_change_eV": -0.07, "rates": {"100 °C": {"prefactor_THz": 99.0, "log10_of_the_rate_per_second": {"r²SCAN": -1.7, "HSE06": -2.7, "DD-PBE0": -3.6, "HISS": -5.6, "HSE06, relaxed": -2.4}, "range_in_decades": 3.9, "H's_rate_over_D's": 2.3}, "250 °C": {"prefactor_THz": 51.0, "log10_of_the_rate_per_second": {"r²SCAN": 2.5, "HSE06": 1.8, "DD-PBE0": 1.2, "HISS": -0.3, "HSE06, relaxed": 2.0}, "range_in_decades": 2.8, "H's_rate_over_D's": 1.8}, "400 °C": {"prefactor_THz": 38.0, "log10_of_the_rate_per_second": {"r²SCAN": 4.9, "HSE06": 4.3, "DD-PBE0": 3.9, "HISS": 2.7, "HSE06, relaxed": 4.5}, "range_in_decades": 2.2, "H's_rate_over_D's": 1.6}}}, {"hop": "from two H on metals to one H on metal and a hydroxyl", "saddles_on_the_way": 1, "H_moves_Å": [0.5, 2.7], "film's_change": {"furthest_move": "Zn by 0.43 Å", "bonds_broken": "1 Ga–O"}, "saddle": {"its_unstable_mode_moves_most": "H", "hydrogen": [{"nearest_O_Å": 2.465, "its_metals": "Ga at 1.72 Å (4 O), In at 2.15 Å (5 O)", "other_H_Å": 3.475, "Bader_charge_e": -0.5}, {"nearest_O_Å": 1.452, "its_metals": "Zn at 1.85 Å (3 O), Ga at 1.97 Å (3 O)", "other_H_Å": 3.475, "Bader_charge_e": 0.04}], "atoms_within_3.5_Å_of_the_moving_H_xyz": "H 0.00 0.00 0.00; O -0.13 -0.10 -1.44; Zn 0.73 -1.25 1.15; Ga -0.39 1.27 1.45; Ga -1.39 1.31 -1.46; O -1.83 1.59 0.29; O -0.18 -2.46 -0.09; Ga 0.20 -1.95 -1.83; O 2.57 -0.48 0.73; O 1.07 2.42 1.05; O -0.14 2.57 -1.88; O 2.05 -1.93 -1.96; In 1.25 1.42 -2.88; In 2.50 1.22 2.07; H 1.49 -0.36 3.12", "imaginary_wavenumber_cm⁻¹": 1281}, "end": {"hydrogen_is": "one H on metal and a hydroxyl", "hydrogen": [{"nearest_O_Å": 2.41, "its_metals": "Ga at 1.56 Å (3 O)", "other_H_Å": 4.689, "Bader_charge_e": -0.45}, {"nearest_O_Å": 0.975, "next_O_Å": 2.54, "between_those_O_Å": 2.69, "nearest_O's_metals": "Ga at 1.98 Å (4 O), Ga at 2.01 Å (4 O), In at 2.44 Å (6 O)", "other_H_Å": 4.689, "Bader_charge_e": 0.56}], "trapped_electrons": {"of_the_highest_filled_level": "Ga with 3 O has 23% (and gains 0.75 e), Zn with 3 O has 18% (and gains 0.41 e)", "closest_of_those_metals": "Ga–Zn at 2.54 Å, against 3.39 in the perfect film"}}, "end_over_the_start_eV": {"r²SCAN": 0.61, "HSE06": 0.59, "DD-PBE0": 0.64, "HISS": 0.8, "HSE06, relaxed": 0.56}, "barrier_eV": {"r²SCAN": 1.72, "HSE06": 1.83, "DD-PBE0": 1.92, "HISS": 2.19, "HSE06, relaxed": 1.84}, "barrier's_range_across_methods": {"eV": 0.47, "percent_of_their_mean": 25}, "zero-point_change_eV": -0.12, "rates": {"100 °C": {"prefactor_THz": 1100.0, "log10_of_the_rate_per_second": {"r²SCAN": -8.2, "HSE06": -9.7, "DD-PBE0": -10.9, "HISS": -14.5, "HSE06, relaxed": -9.8}, "range_in_decades": 6.3, "H's_rate_over_D's": 4.7}, "250 °C": {"prefactor_THz": 250.0, "log10_of_the_rate_per_second": {"r²SCAN": -2.2, "HSE06": -3.2, "DD-PBE0": -4.1, "HISS": -6.7, "HSE06, relaxed": -3.3}, "range_in_decades": 4.5, "H's_rate_over_D's": 2.4}, "400 °C": {"prefactor_THz": 150.0, "log10_of_the_rate_per_second": {"r²SCAN": 1.3, "HSE06": 0.5, "DD-PBE0": -0.2, "HISS": -2.2, "HSE06, relaxed": 0.4}, "range_in_decades": 3.5, "H's_rate_over_D's": 1.9}}}]}], "note_on_the_runs": "A run of rough relaxations has up to four, with the time of all and the steps of the longest.", "run_times": ["rough r²SCAN relaxations of a search, in our DFT code, 8 runs (169 atoms): 355 to 758 s each on 8 vCPUs (AMD EPYC).", "rough r²SCAN bands, with their saddles and descents, in our DFT code, 21 runs (169 atoms): 103 to 2,285 s each on 8 vCPUs (AMD EPYC).", "r²SCAN saddle search and single point, in our DFT code, 4 runs (169 atoms): 293 to 339 s each on 8 vCPUs (AMD EPYC).", "single points in HSE06, DD-PBE0, HISS, with the search for lower states, in our DFT code, 6 runs (169 atoms): 41 to 62 s each on one H200.", "HSE06 saddle search and single point, in our DFT code, 3 runs (169 atoms): 29 to 49 s each on one H200.", "r²SCAN relaxation and single point, in our DFT code, 3 runs (169 atoms): 294 to 403 s each on 8 vCPUs (AMD EPYC).", "HSE06 relaxation and single point, in our DFT code, 3 runs (169 atoms): 24 to 34 s each on one H200.", "the whole cell's rough r²SCAN force constants, by finite differences, in our DFT code, 4 runs (169 atoms): 173 to 219 s each on one H200."]}